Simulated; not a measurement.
{"material": "Immm Sr₂PdO₃(001) on P-6m2 InSe(0001)", "family": "junctions of semiconductors and insulators", "design": {"substrate": "InSe P-6m2", "film": "Sr2PdO3", "fit": 1}, "method": "One abrupt interface between two stoichiometric slabs in vacuum, at 0 K, with the film strained to the substrate. Indices are on the axes of each space group's standard setting. Each crystal was relaxed beforehand in r²SCAN+rVV10 in VASP. The learned potential PET-MAD ranked its faces and endings, and with D3 chose the arrangement, and but for magnetic metals and some other magnets set the film's thinning and inner displacements and each slab's far face, which DFT holds as they are. r²SCAN+rVV10 in our DFT code (PAW, 480 eV, dipole correction) relaxed up to 6 Å on each side of the interface, and the same atoms of each slab alone, for up to three pairs of endings. The values are those of the pair with the highest work of separation less the cost of its two cuts, which is the potential's less what the bare slabs gain in DFT. Band edges are those of the unstrained bulk crystals in HSE06, plus any spin–orbit shift from r²SCAN in VASP, lined up by the atoms' potentials in each slab's middle, and followed to the interface along any field there.", "check_against_measurements": {"summary": "The valence offsets were compared with published measurements on 103 pairs, whatever face was measured, and the conduction offsets on 40, many of them derived from measured gaps. They were 0.91 and 0.93 eV off (root mean square). Half of the valence offsets were within 0.38 eV, but 19 missed by over 1 eV, and the worst by 3.9 eV. Sorted afterwards, those with a face that is said to be made neutral by a partly filled plane, or with a warning of a field, did no better than predicting no change, and those with a gap of over 6 eV were about 1.2 eV off. The work and the dipole are unchecked. About a fifth of the library was added after this comparison: most of its magnets, ordered alloys and semimetals, every crystal of over 24 atoms, and those with Pr, Nd or a noble gas.", "properties": {"valence offset": {"bar": "missed, with a mean error in a change of 0.92 eV, against a bar of 0.35 and 1.76 for predicting no change", "least_change_taken_as_resolved": "0.95 eV"}, "conduction offset": {"bar": "missed, with a mean error in a change of 0.70 eV, against a bar of 0.35 and 1.42 for predicting no change", "least_change_taken_as_resolved": "0.95 eV"}}}, "known_limit": "Our DFT code often warns that a k-mesh, which is shifted off Γ, lacks the crystal's symmetry. For 107 bulk crystals with that warning, the HSE06 gaps were within 0.1 eV of VASP's. Its effect on the slabs is untested.", "warnings": ["Nothing tests how far the two crystals would react in time, or whether this interface could be grown. Other faces, endings or oxygen contents can give very different values."], "caution": "Some of these results are doubtful; see the notes after them.", "substrate": {"formula": "InSe", "space_group": "P-6m2", "lattice_lengths_A": [4.026, 4.026, 16.891], "face": "(0001)", "cells_in_the_ending": 1, "outer_planes_before_relaxing": "Se, In at 1.3 Å", "on_the_relaxed_bare_face": "each element's outermost atom lies at a depth of 0.0 Å for Se and 1.3 Å for In", "hse06_gap_eV": 1.1, "r2scan_rvv10_gap_without_spin_orbit_coupling_eV": 0.79, "spin_orbit_coupling_included": true, "bare_ionisation_energy_eV": 5.66, "bare_electron_affinity_eV": 4.56}, "film": {"formula": "Sr2PdO3", "space_group": "Immm", "lattice_lengths_A": [3.518, 3.992, 12.779], "face": "(001)", "cells_in_the_ending": 1, "outer_planes_before_relaxing": "SrO, PdO at 2.0 Å", "on_the_relaxed_bare_face": "each element's outermost atom lies at a depth of 0.0 Å for O, 0.2 Å for Sr and 2.0 Å for Pd", "note": "The lattice lengths are the unstrained crystal's, and the bare levels the strained film's.", "hse06_gap_eV": 2.03, "r2scan_rvv10_gap_without_spin_orbit_coupling_eV": 0.57, "spin_orbit_coupling_included": true, "bare_ionisation_energy_eV": 3.91, "bare_electron_affinity_eV": 1.88}, "fit": "2 cells of Sr₂PdO₃(001) on 2 of InSe(0001), with [010] along [11-20], in 28.1 Å² and 80 atoms; the film is strained by +0.8% and −0.9% in the plane and +0.3% along its normal", "values": {"valence_offset_eV": 0.49, "conduction_offset_eV": 1.42, "work_of_separation_J_per_m2": 0.37, "shortest_distance_across_A": 3.29, "interface_dipole_eV": -1.25, "alignment": "staggered (type II), with the lower conduction edge in InSe and the higher valence edge in Sr₂PdO₃"}, "standard_errors": {"valence_offset_eV": 0.2, "conduction_offset_eV": 0.2, "interface_dipole_eV": 0.2}, "definitions": {"valence_offset_eV": "The film's valence edge less the substrate's.", "conduction_offset_eV": "The film's conduction edge less the substrate's.", "work_of_separation_J_per_m2": "The energy to part the interface into two relaxed slabs, with the film still strained.", "shortest_distance_across_A": "The shortest distance between an atom of the substrate and one of the film.", "interface_dipole_eV": "How far joining raises the film's levels against the substrate's, from where a common vacuum level puts them.", "standard_errors": "Rough allowances for tied endings, a field in a slab, charge in r²SCAN's bands or a semimetal's gap on the k-mesh. They aren't statistical, and leave out the method's own error."}, "search": ["the learned potential PET-MAD, with D3's dispersion, relaxed 32 placings, and has a work of separation of 0.55 J/m² for this one", "InSe ends, before relaxing and in one cell of its face, in Se, In at 1.3 Å", "Sr₂PdO₃ ends, before relaxing and in one cell of its face, in SrO, PdO at 2.0 Å"], "other_endings": [], "bonding": "shortest distance across 3.29 Å (Sr–Se, the film's atom first); contacts within 1.17 times their covalent radii and 0.7 Å of both atoms' shortest: Sr–Se 3.6 per nm² at 3.29 Å", "structure": {"cell_A": [[4.026, 0.0, 0.0], [0.0, 6.973, 0.0], [0.0, 0.0, 71.68]], "symbols": "Se In In Se Se In In Se Se In In Se Se In In Se Se In In Se Se In In Se Se In In Se Se In In Se O Sr Pd O Sr O O Sr Pd O Sr O O Sr Pd O Sr O O Sr Pd O Sr O O Sr Pd O Sr O O Sr Pd O Sr O O Sr Pd O Sr O O Sr Pd O Sr O", "substrate_atoms": 32, "positions_from_the_learned_potential_A": [[0.0, 0.01, 7.32], [0.0, 2.33, 8.59], [0.0, 2.32, 11.38], [0.0, 0.0, 12.65], [2.01, 1.16, 15.77], [0.0, 0.0, 17.04], [0.0, 0.0, 19.83], [2.01, 1.16, 21.1], [0.0, 0.0, 24.22], [0.0, 2.32, 25.49], [0.0, 2.32, 28.27], [0.0, 0.0, 29.54], [2.01, 1.16, 32.66], [4.02, 0.0, 33.91], [0.0, 6.95, 36.71], [2.02, 1.13, 38.04], [2.02, 3.49, 7.32], [2.02, 5.82, 8.59], [2.01, 5.81, 11.38], [2.01, 3.49, 12.65], [0.0, 4.65, 15.77], [2.01, 3.49, 17.04], [2.01, 3.49, 19.83], [0.0, 4.65, 21.1], [2.01, 3.49, 24.22], [2.01, 5.81, 25.49], [2.01, 5.81, 28.27], [2.01, 3.49, 29.54], [0.0, 4.65, 32.66], [2.01, 3.49, 33.92], [2.02, 3.43, 36.71], [0.01, 4.61, 37.97], [0.02, 1.15, 64.36], [2.03, 2.85, 64.22], [0.02, 1.16, 62.32], [2.03, 1.04, 62.39], [2.03, 6.34, 60.45], [0.02, 1.14, 60.27], [2.03, 6.37, 57.98], [0.02, 1.11, 57.82], [2.03, 6.4, 55.93], [0.02, 6.28, 55.94], [0.02, 1.11, 54.04], [2.03, 6.37, 53.88], [0.02, 1.14, 51.57], [2.03, 2.85, 51.41], [0.02, 1.17, 49.52], [2.03, 1.05, 49.53], [2.03, 6.34, 47.63], [0.02, 1.14, 47.47], [2.03, 6.37, 45.19], [0.02, 1.11, 45.0], [2.03, 6.4, 43.14], [0.02, 6.3, 43.07], [0.03, 1.12, 41.16], [2.03, 2.9, 41.13], [0.02, 4.64, 64.36], [2.03, 6.34, 64.22], [0.02, 4.65, 62.32], [2.03, 4.53, 62.39], [2.03, 2.85, 60.45], [0.02, 4.63, 60.27], [2.03, 2.89, 57.98], [0.02, 4.6, 57.82], [2.03, 2.91, 55.93], [0.02, 2.79, 55.94], [0.02, 4.6, 54.04], [2.03, 2.89, 53.88], [0.02, 4.63, 51.57], [2.03, 6.34, 51.41], [0.02, 4.65, 49.52], [2.03, 4.53, 49.53], [2.03, 2.85, 47.63], [0.02, 4.63, 47.47], [2.03, 2.88, 45.19], [0.02, 4.6, 45.0], [2.03, 2.9, 43.14], [0.02, 2.79, 43.07], [0.01, 4.6, 41.21], [2.04, 6.39, 41.13]], "relaxed_positions_A": [[0.0, 0.01, 7.32], [0.0, 2.33, 8.59], [0.0, 2.32, 11.38], [0.0, 0.0, 12.65], [2.01, 1.16, 15.77], [0.0, 0.0, 17.04], [0.0, 0.0, 19.83], [2.01, 1.16, 21.1], [0.0, 0.0, 24.22], [0.0, 2.32, 25.49], [0.0, 2.32, 28.27], [0.0, 0.0, 29.54], [2.01, 1.16, 32.66], [4.03, 0.0, 33.93], [0.0, 6.99, 36.72], [2.01, 1.15, 38.05], [2.02, 3.49, 7.32], [2.02, 5.82, 8.59], [2.01, 5.81, 11.38], [2.01, 3.49, 12.65], [0.0, 4.65, 15.77], [2.01, 3.49, 17.04], [2.01, 3.49, 19.83], [0.0, 4.65, 21.1], [2.01, 3.49, 24.22], [2.01, 5.81, 25.49], [2.01, 5.81, 28.27], [2.01, 3.49, 29.54], [0.0, 4.65, 32.66], [2.01, 3.49, 33.93], [2.01, 3.43, 36.72], [0.0, 4.64, 37.94], [0.02, 1.15, 64.32], [2.03, 2.86, 64.18], [0.02, 1.17, 62.28], [2.03, 1.04, 62.35], [2.03, 6.34, 60.41], [0.02, 1.15, 60.24], [2.03, 6.38, 57.95], [0.02, 1.12, 57.78], [2.03, 6.4, 55.89], [0.02, 6.28, 55.9], [0.02, 1.12, 54.01], [2.03, 6.38, 53.84], [0.02, 1.15, 51.54], [2.03, 2.86, 51.37], [0.02, 1.17, 49.48], [2.03, 1.05, 49.49], [2.03, 6.35, 47.6], [0.02, 1.15, 47.43], [2.03, 6.38, 45.15], [0.02, 1.12, 44.98], [2.03, 6.4, 43.09], [0.02, 6.3, 43.06], [0.02, 1.12, 41.2], [2.03, 2.9, 41.06], [0.02, 4.64, 64.32], [2.03, 6.34, 64.18], [0.02, 4.65, 62.28], [2.03, 4.53, 62.35], [2.03, 2.86, 60.41], [0.02, 4.63, 60.24], [2.03, 2.89, 57.95], [0.02, 4.6, 57.78], [2.03, 2.92, 55.89], [0.02, 2.79, 55.9], [0.02, 4.6, 54.01], [2.03, 2.89, 53.84], [0.02, 4.64, 51.54], [2.03, 6.35, 51.37], [0.02, 4.66, 49.48], [2.03, 4.54, 49.49], [2.03, 2.86, 47.6], [0.02, 4.64, 47.43], [2.03, 2.89, 45.15], [0.02, 4.61, 44.98], [2.03, 2.91, 43.09], [0.02, 2.79, 43.05], [0.02, 4.61, 41.23], [2.03, 6.39, 41.06]], "largest_force_eV_per_A": 0.013}, "notes_on_the_results": {"warnings": ["In r²SCAN's narrower gaps the two crystals' bands overlap, so charge that passes between them may make the offsets too small."]}, "run_times": ["structure search with the learned potential PET-MAD and D3 (80 atoms): 133 s on 16 vCPUs (AMD EPYC).", "r²SCAN+rVV10 potentials and edges of a bulk crystal in our DFT code, 2 runs (6 to 8 atoms): 5 to 7 s each on 16 vCPUs (AMD EPYC).", "HSE06 band edges of a bulk crystal in our DFT code, 2 runs (6 to 8 atoms): 10 to 12 s each on 16 vCPUs (AMD EPYC).", "r²SCAN+rVV10 relaxation of a slab in our DFT code, 3 runs (32 to 80 atoms): 17 to 255 s each on 16 vCPUs (AMD EPYC).", "r²SCAN+rVV10 single point of a slab in our DFT code, 3 runs (32 to 80 atoms): 32 to 270 s each on 16 vCPUs (AMD EPYC)."]}